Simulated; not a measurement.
{"material": "Pm-3m TiIr₃(100) on Fm-3m SnF₃(100)", "family": "metals on semiconductors and insulators", "design": {"substrate": "SnF3", "film": "TiIr3", "fit": 1}, "method": "One abrupt interface between two stoichiometric slabs in vacuum, at 0 K, with the film strained to the substrate. Indices are on the axes of each space group's standard setting. Each crystal was relaxed beforehand in r²SCAN+rVV10 in VASP. The learned potential PET-MAD ranked its faces and endings, and with D3 chose the arrangement, and but for magnetic metals and some other magnets set the film's thinning and inner displacements and each slab's far face, which DFT holds as they are. r²SCAN+rVV10 in our DFT code (PAW, 480 eV, dipole correction) relaxed up to 6 Å on each side of the interface, and the same atoms of each slab alone, for up to three pairs of endings. The values are those of the pair with the highest work of separation less the cost of its two cuts, which is the potential's less what the bare slabs gain in DFT. Band edges are those of the unstrained bulk crystals in HSE06, plus any spin–orbit shift from r²SCAN in VASP, lined up by the atoms' potentials in each slab's middle, and followed to the interface along any field there.", "check_against_measurements": {"summary": "The barriers were compared with published measurements on 249 pairs, whatever face was measured and with a pair's two barriers related by its measured gap, and were 0.45 eV off for electrons and 0.53 for holes (root mean square), with the largest misses on wide gaps. Their differences between two substrates under one metal beat predicting none, though for electrons only narrowly without the gaps of over 5 eV, but those between two metals on one substrate didn't: they were 0.44 eV off against 0.38, though 70% of those measured at 0.2 eV or more had the right sign. The works were compared with those of 62 pairs, mostly from liquid drops on ceramics or glass and then raised by 28% (the median by which the solid metals' calculated surface energies exceed their liquids' measured surface tensions), and were 0.76 J/m² too high on average, most of all on nitrides, SiC and diamond, and their differences were worse than predicting none (1.04 against 0.54 J/m²). The dipole is unchecked. Where two metals' barriers were calculated to differ by 0.65 eV or more, the measured difference was typically a third of that, so a ranking of metals is the calculation's, and may not hold in real contacts. The 25 electron barriers that were calculated at 0.6 eV or less, with 1.5 eV or more for holes, were 0.5 eV too low on average. About a fifth of the library was added after this comparison: most of its magnets, ordered alloys and semimetals, every crystal of over 24 atoms, and those with Pr, Nd or a noble gas. Eleven electron barriers with those metals, seven of them Cr's, were then 0.77 eV off, or 0.43 without Cr on BN, which was 2.2 eV too low. Three more were stopped unfinished.", "properties": {"electron barrier": {"bar": "missed, with an error in a change of substrate of 0.63 eV, against a bar of 0.40 and 1.31 for predicting no change", "least_change_taken_as_resolved": "0.65 eV"}, "hole barrier": {"bar": "missed, with an error in a change of substrate of 0.80 eV, against a bar of 0.40 and 1.71 for predicting no change", "least_change_taken_as_resolved": "0.8 eV"}}, "failed": {"a barrier's change between two metals on one substrate": "an error of 0.44 eV, against a bar of 0.40 and 0.38 for predicting no change", "work of separation": "an error in a change of 1.04 J/m², against a bar of 0.45 and 0.54 for predicting no change"}}, "known_limit": "Against measurements of liquid metals on crystals with a gap, this method's works of separation did worse than predicting no change. They are those of ideal, clean faces, and can be many times the measured ones, above all on diamond, SiC and nitrides. Our DFT code often warns that a k-mesh, which is shifted off Γ, lacks the crystal's symmetry. For 107 bulk crystals with that warning, the HSE06 gaps were within 0.1 eV of VASP's. Its effect on the slabs is untested.", "warnings": ["Nothing tests how far the two crystals would react in time, or whether this interface could be grown. Other faces, endings or oxygen contents can give very different values."], "caution": "Some of these results are doubtful; see the notes after them.", "substrate": {"formula": "SnF3", "space_group": "Fm-3m", "lattice_lengths_A": [8.683, 8.683, 8.683], "face": "(100)", "cells_in_the_ending": 1, "outer_planes_before_relaxing": "F, Sn₂F₄ at 2.0 Å", "on_the_relaxed_bare_face": "each element's outermost atom lies at a depth of 0.0 Å for F and 1.7 Å for Sn", "hse06_gap_eV": 3.97, "r2scan_rvv10_gap_without_spin_orbit_coupling_eV": 3.2, "spin_orbit_coupling_included": true, "bare_ionisation_energy_eV": 8.15, "bare_electron_affinity_eV": 4.18}, "film": {"formula": "TiIr3", "space_group": "Pm-3m", "lattice_lengths_A": [3.841, 3.841, 3.841], "face": "(100)", "cells_in_the_ending": 1, "outer_planes_before_relaxing": "TiIr, Ir₂ at 1.9 Å", "on_the_relaxed_bare_face": "each element's outermost atom lies at a depth of 0.0 Å for Ir and 0.1 Å for Ti", "note": "The lattice lengths are the unstrained crystal's, and the bare levels the strained film's.", "bare_work_function_eV": 5.07}, "fit": "5 cells of TiIr₃(100) on 2 of SnF₃(100), with [02-1] along [001], in 75.4 Å² and 140 atoms; the film is strained by +1.1% and +1.1% in the plane and −0.9% along its normal", "values": {"electron_barrier_eV": 1.59, "hole_barrier_eV": 2.38, "work_of_separation_J_per_m2": 1.33, "shortest_distance_across_A": 1.96, "interface_dipole_eV": -0.7}, "standard_errors": {}, "definitions": {"electron_barrier_eV": "The substrate's conduction edge less the Fermi level.", "hole_barrier_eV": "The Fermi level less the substrate's valence edge.", "work_of_separation_J_per_m2": "The energy to part the interface into two relaxed slabs, with the film still strained.", "shortest_distance_across_A": "The shortest distance between an atom of the substrate and one of the film.", "interface_dipole_eV": "How far joining raises the film's levels against the substrate's, from where a common vacuum level puts them."}, "search": ["the learned potential PET-MAD, with D3's dispersion, relaxed 32 placings of 2 pairs of endings, and has a work of separation of 1.50 J/m² for this one", "SnF₃ ends, before relaxing and in one cell of its face, in F, Sn₂F₄ at 2.0 Å", "TiIr₃ ends, before relaxing and in one cell of its face, in TiIr, Ir₂ at 1.9 Å"], "other_endings": ["in the same DFT with TiIr₃ ending in Ir₂, TiIr at 1.9 Å, which ranks 0.70 J/m² behind: electron barrier 2.10 eV, hole barrier 1.87 eV, dipole −1.11 eV and work of separation 0.67 J/m², with a bare work function of 5.16 eV for TiIr₃ and Ir–F nearest across (its joined cell's furthest atom, of F, moved 2.76 Å; less sure, for a rearranged joined cell)"], "bonding": "shortest distance across 1.96 Å (Ti–F, the film's atom first); contacts within 1.17 times their covalent radii and 0.7 Å of both atoms' shortest: Ti–F 5.3 per nm² at 1.96–2.04 Å, Ir–F 2.7 per nm² at 2.13–2.28 Å, Ir–Sn 4.0 per nm² at 2.55–2.74 Å, Ti–Sn 1.3 per nm² at 2.86 Å", "structure": {"cell_A": [[6.14, 6.14, 0.0], [-6.14, 6.14, 0.0], [0.0, 0.0, 44.8]], "symbols": "F Sn Sn F F F F F F Sn Sn F F F F F F Sn Sn F F F F F F Sn Sn F F F F F F Sn Sn F F F F F F Sn Sn F F F F F F Sn Sn F F F F F F Sn Sn F F F F F F Sn Sn F F F F F F Sn Sn F F F F F Ir Ir Ti Ir Ir Ir Ti Ir Ir Ir Ti Ir Ir Ir Ti Ir Ir Ir Ti Ir Ir Ir Ti Ir Ir Ir Ti Ir Ir Ir Ti Ir Ir Ir Ti Ir Ir Ir Ti Ir Ir Ir Ti Ir Ir Ir Ti Ir Ir Ir Ti Ir Ir Ir Ti Ir Ir Ir Ti Ir", "substrate_atoms": 80, "positions_from_the_learned_potential_A": [[-0.05, 6.34, 7.14], [-0.01, 11.93, 8.97], [-3.06, 8.77, 8.82], [-1.42, 7.16, 9.47], [1.42, 4.4, 8.76], [-1.43, 10.53, 8.8], [-4.74, 7.17, 9.43], [0.01, 5.29, 10.89], [-3.07, 9.19, 10.97], [3.07, 3.07, 13.0], [-0.0, 6.14, 13.0], [1.67, 4.47, 13.0], [-1.67, 7.81, 13.0], [-4.47, 7.81, 13.0], [4.47, 4.47, 13.0], [3.07, 3.07, 14.98], [-0.0, 6.14, 15.35], [0.0, 0.0, 17.34], [3.07, 3.07, 17.34], [-1.4, 7.54, 17.34], [1.4, 4.74, 17.34], [4.74, 4.74, 17.34], [-4.74, 7.54, 17.34], [0.0, 0.0, 19.32], [3.07, 3.07, 19.7], [3.07, 3.07, 21.68], [0.0, 0.0, 21.68], [1.67, 4.47, 21.68], [-1.67, 7.81, 21.68], [1.67, 1.67, 21.68], [4.47, 4.47, 21.68], [2.96, 3.01, 23.69], [-2.77, 6.62, 23.95], [-4.16, 7.59, 24.86], [4.98, 5.06, 26.32], [-0.73, 7.18, 26.21], [2.57, 6.31, 24.28], [-5.47, 6.3, 24.11], [-3.29, 8.72, 26.28], [0.4, 1.24, 26.49], [-0.05, 0.2, 7.14], [-0.01, 5.79, 8.97], [3.08, 8.77, 8.82], [4.72, 7.16, 9.47], [1.42, 10.54, 8.76], [-1.43, 4.39, 8.8], [1.4, 7.17, 9.43], [0.01, 11.43, 10.89], [3.07, 9.19, 10.97], [3.07, 9.21, 13.0], [6.14, 6.14, 13.0], [-4.47, 4.47, 13.0], [4.47, 7.81, 13.0], [1.67, 7.81, 13.0], [-1.67, 4.47, 13.0], [3.07, 9.21, 14.98], [6.14, 6.14, 15.35], [0.0, 6.14, 17.34], [3.07, 9.21, 17.34], [4.74, 7.54, 17.34], [1.4, 10.88, 17.34], [-1.4, 4.74, 17.34], [1.4, 7.54, 17.34], [0.0, 6.14, 19.32], [3.07, 9.21, 19.7], [-3.07, 3.07, 21.68], [0.0, 6.14, 21.68], [-4.47, 4.47, 21.68], [-1.67, 1.67, 21.68], [1.67, 7.81, 21.68], [-1.67, 4.47, 21.68], [-2.96, 3.1, 23.67], [0.26, 8.29, 23.96], [0.88, 6.82, 25.04], [-1.52, 3.63, 25.69], [0.55, 2.8, 24.6], [-3.49, 6.13, 26.35], [-0.19, 5.47, 24.07], [1.86, 8.07, 26.3], [1.08, 5.23, 26.37], [-1.11, 5.29, 37.66], [-3.57, 4.07, 37.66], [-2.95, 5.91, 35.87], [-1.73, 3.45, 35.88], [-1.11, 5.3, 33.95], [-3.57, 4.07, 33.95], [-2.96, 5.9, 32.1], [-1.73, 3.45, 32.03], [-1.11, 5.31, 30.12], [-3.59, 4.07, 30.09], [-2.99, 5.88, 28.23], [-1.7, 3.49, 28.25], [2.58, 4.07, 37.66], [0.12, 2.85, 37.66], [0.73, 4.68, 35.87], [1.96, 2.23, 35.88], [2.57, 4.07, 33.95], [0.12, 2.84, 33.95], [0.72, 4.69, 32.1], [1.95, 2.21, 32.05], [2.55, 4.09, 30.18], [0.13, 2.84, 30.12], [0.73, 4.72, 28.28], [1.98, 2.33, 28.32], [3.81, 7.75, 37.66], [1.34, 6.53, 37.66], [1.96, 8.37, 35.87], [3.18, 5.91, 35.88], [3.8, 7.75, 33.95], [1.34, 6.52, 33.95], [1.97, 8.36, 32.1], [3.18, 5.92, 32.04], [3.8, 7.76, 30.1], [1.37, 6.52, 30.07], [2.0, 8.36, 28.27], [3.35, 5.86, 28.21], [-4.79, 6.52, 37.66], [5.03, 5.3, 37.66], [-0.5, 1.0, 35.87], [0.73, 10.82, 35.88], [-4.8, 6.52, 33.95], [5.03, 5.3, 33.95], [-0.5, 1.01, 32.09], [0.74, 10.83, 32.04], [-4.79, 6.52, 30.05], [5.04, 5.31, 30.18], [-0.48, 1.05, 28.27], [0.6, 10.72, 28.22], [0.12, 8.98, 37.66], [-2.34, 7.76, 37.66], [-1.72, 9.6, 35.87], [-0.5, 7.14, 35.88], [0.12, 8.98, 33.95], [-2.34, 7.75, 33.95], [-1.73, 9.6, 32.1], [-0.49, 7.13, 32.05], [0.15, 8.95, 30.18], [-2.36, 7.71, 30.19], [-1.73, 9.54, 28.51], [-0.55, 7.17, 28.32]], "relaxed_positions_A": [[-0.05, 6.34, 7.14], [-0.01, 11.93, 8.97], [-3.06, 8.77, 8.82], [-1.42, 7.16, 9.47], [1.42, 4.4, 8.76], [-1.43, 10.53, 8.8], [-4.74, 7.17, 9.43], [0.01, 5.29, 10.89], [-3.07, 9.19, 10.97], [3.07, 3.07, 13.0], [0.0, 6.14, 13.0], [1.67, 4.47, 13.0], [-1.67, 7.81, 13.0], [-4.47, 7.81, 13.0], [4.47, 4.47, 13.0], [3.07, 3.07, 14.98], [0.0, 6.14, 15.35], [0.0, 0.0, 17.34], [3.07, 3.07, 17.34], [-1.4, 7.54, 17.34], [1.4, 4.74, 17.34], [4.74, 4.74, 17.34], [-4.74, 7.54, 17.34], [0.0, 0.0, 19.32], [3.07, 3.07, 19.7], [3.07, 3.07, 21.68], [0.0, 0.0, 21.68], [1.67, 4.47, 21.68], [-1.67, 7.81, 21.68], [1.67, 1.67, 21.68], [4.47, 4.47, 21.68], [2.97, 3.0, 23.69], [-2.69, 6.66, 23.97], [-4.07, 7.6, 24.91], [4.97, 5.13, 26.2], [-0.75, 7.11, 26.14], [2.54, 6.27, 24.2], [-5.4, 6.39, 24.11], [-3.14, 8.76, 26.3], [0.6, 1.32, 26.62], [-0.05, 0.2, 7.14], [-0.01, 5.79, 8.97], [3.08, 8.77, 8.82], [4.72, 7.16, 9.47], [1.42, 10.54, 8.76], [-1.43, 4.39, 8.8], [1.4, 7.17, 9.43], [0.01, 11.43, 10.89], [3.07, 9.19, 10.97], [3.07, 9.21, 13.0], [6.14, 6.14, 13.0], [-4.47, 4.47, 13.0], [4.47, 7.81, 13.0], [1.67, 7.81, 13.0], [-1.67, 4.47, 13.0], [3.07, 9.21, 14.98], [6.14, 6.14, 15.35], [0.0, 6.14, 17.34], [3.07, 9.21, 17.34], [4.74, 7.54, 17.34], [1.4, 10.88, 17.34], [-1.4, 4.74, 17.34], [1.4, 7.54, 17.34], [0.0, 6.14, 19.32], [3.07, 9.21, 19.7], [-3.07, 3.07, 21.68], [0.0, 6.14, 21.68], [-4.47, 4.47, 21.68], [-1.67, 1.67, 21.68], [1.67, 7.81, 21.68], [-1.67, 4.47, 21.68], [-2.99, 3.08, 23.65], [0.21, 8.16, 23.87], [0.87, 6.76, 25.0], [-1.49, 3.52, 25.71], [0.61, 2.81, 24.71], [-3.44, 6.14, 26.35], [-0.18, 5.38, 24.07], [1.84, 8.02, 26.27], [1.16, 5.24, 26.39], [-1.13, 5.32, 37.61], [-3.59, 4.1, 37.61], [-2.97, 5.94, 35.82], [-1.75, 3.48, 35.83], [-1.13, 5.32, 33.9], [-3.59, 4.09, 33.9], [-2.98, 5.92, 32.04], [-1.74, 3.48, 32.02], [-1.12, 5.33, 30.09], [-3.6, 4.09, 30.06], [-2.97, 5.92, 28.25], [-1.71, 3.51, 28.24], [2.56, 4.09, 37.61], [0.1, 2.87, 37.61], [0.71, 4.71, 35.82], [1.93, 2.25, 35.83], [2.55, 4.09, 33.9], [0.09, 2.87, 33.9], [0.71, 4.71, 32.04], [1.94, 2.24, 32.03], [2.52, 4.11, 30.09], [0.11, 2.87, 30.1], [0.7, 4.74, 28.27], [1.93, 2.31, 28.28], [3.78, 7.77, 37.61], [1.32, 6.55, 37.61], [1.94, 8.39, 35.82], [3.16, 5.93, 35.83], [3.78, 7.78, 33.9], [1.32, 6.55, 33.9], [1.94, 8.39, 32.04], [3.16, 5.94, 32.02], [3.76, 7.78, 30.07], [1.32, 6.56, 30.02], [1.95, 8.4, 28.24], [3.31, 5.89, 28.21], [-4.81, 6.55, 37.61], [5.01, 5.33, 37.61], [-0.52, 1.03, 35.82], [0.71, 10.85, 35.83], [-4.82, 6.55, 33.9], [5.01, 5.32, 33.9], [-0.52, 1.03, 32.03], [0.7, 10.85, 32.01], [-4.81, 6.53, 30.03], [5.01, 5.33, 30.12], [-0.53, 1.04, 28.29], [0.6, 10.76, 28.22], [0.1, 9.0, 37.61], [-2.36, 7.78, 37.61], [-1.75, 9.62, 35.82], [-0.52, 7.16, 35.83], [0.09, 9.01, 33.9], [-2.36, 7.78, 33.9], [-1.75, 9.62, 32.05], [-0.52, 7.16, 32.03], [0.11, 8.98, 30.11], [-2.38, 7.75, 30.12], [-1.77, 9.57, 28.41], [-0.58, 7.2, 28.26]], "largest_force_eV_per_A": 0.17}, "notes_on_the_results": {"warnings": ["The joined cell has rearranged, moving an atom of F in SnF₃ by 3.5 Å, and another search could end elsewhere.", "The crystals have begun to react or mix, and the values include that. These atoms have lost at least half of their shortest bonds to their own crystal, and are bonded to the other: 1 Sn of SnF₃ (from F to Ir).", "In the joined cell, through much of the slab of SnF₃, some distances between neighbours have changed by about 0.8 Å beyond any strain, so it may no longer have the structure that is named."]}, "run_times": ["structure search with the learned potential PET-MAD and D3 (140 atoms): 571 s on 16 vCPUs (AMD EPYC).", "r²SCAN+rVV10 potentials and edges of a bulk crystal in our DFT code (8 atoms): 5 s on 16 vCPUs (AMD EPYC).", "HSE06 band edges of a bulk crystal in our DFT code (8 atoms): 7 s on 16 vCPUs (AMD EPYC).", "r²SCAN+rVV10 relaxation of a slab in our DFT code, 5 runs (60 to 140 atoms): 38 to 1,500 s each on 16 vCPUs (AMD EPYC, Intel Xeon).", "r²SCAN+rVV10 single point of a slab in our DFT code, 2 runs (140 atoms): 147 to 209 s each on 60 vCPUs (AMD EPYC, Intel Xeon).", "r²SCAN+rVV10 single point of a slab in our DFT code, 3 runs (60 to 80 atoms): 34 to 91 s each on 16 vCPUs (AMD EPYC, Intel Xeon)."]}